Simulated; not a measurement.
{"series": "Adsorption of the compounds MCl4 on GaN(0001), with NH₂ on three in four of the top Ga atoms and NH₃ on the rest, beyond DFT", "what_changes": "the central atom M", "about": "These values are gathered from the members' own records, and the series may have further members that aren't given here. A pair of members is compared in the methods that have both. The methods disagree on it if two put it in opposite orders, each by more than any stated margin, and it's otherwise too close to tell if one is within that margin. Signs are counted likewise. A percentage is null where the mean size is within the margin. Agreement between methods doesn't show that they're right.", "quantities": [{"quantity": "adsorption energy, in eV", "methods_and_checks": ["Plane-wave PAW DFT, with one adsorbate in a periodic slab's cell. A learned potential proposed the poses, r²SCAN+rVV10 relaxed the best, and the other functionals took its lowest structure, which they relaxed again on metals and left as it was elsewhere, so another form may be lower in them. Each value is for the lowest structure found in which the adsorbate stays whole, counted from the clean slab and the free adsorbate, and is negative for binding. A member that reacted in every start, or in effect in its lowest structure, is missing. Reactions weren't searched for and no barrier was calculated, so a member with no remark on a lower product may be only metastable too. Members can also differ in their cell, as each one's coverage shows, and unlike surfaces in their slab's thickness and in how fully they're ended. The methods beyond DFT are single points on r²SCAN+rVV10's structures. The RPA takes the whole slab and PBEsol's orbitals, and rSE adds renormalised single excitations. A CCSD(T)-corrected value is RPA+rSE's on the slab, or failing that r²SCAN+rVV10's, plus CCSD(T)'s difference from it on a capped cluster."], "members": [{"member": "SiCl4", "note": "1.0 per nm²; no bond to the surface; the search also met a lower product of a reaction, at -1.59 eV in r²SCAN+rVV10; in r²SCAN+rVV10 its class is unchecked against measurements; in RPA+rSE its class is unchecked against measurements", "RPA+rSE": -0.36, "RPA": -0.28, "r²SCAN+rVV10": -0.41, "rev-vdW-DF2": -0.34, "RPBE-D3": -0.37, "HSE06-D3": -0.47, "ωB97M-V": -0.45}, {"member": "TiCl4", "note": "1.0 per nm²; Ti bonded to the surface's N at 2.21 Å, hydrogen-bonded; in r²SCAN+rVV10 its class is unchecked against measurements; in RPA+rSE its class is unchecked against measurements; a value beyond DFT has a doubt", "RPA+rSE": -0.85, "RPA": -0.4, "r²SCAN+rVV10": -0.63, "rev-vdW-DF2": -0.36, "RPBE-D3": -0.52, "HSE06-D3": -0.89, "ωB97M-V": -0.66}, {"member": "HfCl4", "note": "1.0 per nm²; Hf bonded to the surface's N at 2.29 Å, hydrogen-bonded; in r²SCAN+rVV10 its class is unchecked against measurements; in RPA+rSE its class is unchecked against measurements", "RPA+rSE": -1.69, "RPA": -1.42, "r²SCAN+rVV10": -1.66, "rev-vdW-DF2": -1.3, "RPBE-D3": -1.31, "HSE06-D3": -1.95, "ωB97M-V": -1.82}], "agreement": {"margin": 0.05, "all methods": {"on_each_member's_sign": {"agree": 3, "disagree": 0}, "on_each_pair's_order": {"agree": 2, "disagree": 0, "too_close_to_tell": 1}}, "RPA against RPA+rSE": {"on_each_member's_sign": {"agree": 3, "disagree": 0}, "on_each_pair's_order": {"agree": 3, "disagree": 0}, "mean_difference": 0.267, "mean_absolute_difference_as_percent_of_the_mean_size": 27.6, "mean_absolute_difference_in_changes_between_members_as_percent_of_their_mean_size": 27.8}, "r²SCAN+rVV10 against RPA+rSE": {"on_each_member's_sign": {"agree": 3, "disagree": 0}, "on_each_pair's_order": {"agree": 3, "disagree": 0}, "mean_difference": 0.0667, "mean_absolute_difference_as_percent_of_the_mean_size": 10.3, "mean_absolute_difference_in_changes_between_members_as_percent_of_their_mean_size": 20.3}, "rev-vdW-DF2 against RPA+rSE": {"on_each_member's_sign": {"agree": 3, "disagree": 0}, "on_each_pair's_order": {"agree": 2, "disagree": 0, "too_close_to_tell": 1}, "mean_difference": 0.3, "mean_absolute_difference_as_percent_of_the_mean_size": 31.0, "mean_absolute_difference_in_changes_between_members_as_percent_of_their_mean_size": 35.3}, "RPBE-D3 against RPA+rSE": {"on_each_member's_sign": {"agree": 3, "disagree": 0}, "on_each_pair's_order": {"agree": 3, "disagree": 0}, "mean_difference": 0.233, "mean_absolute_difference_as_percent_of_the_mean_size": 24.8, "mean_absolute_difference_in_changes_between_members_as_percent_of_their_mean_size": 29.3}, "HSE06-D3 against RPA+rSE": {"on_each_member's_sign": {"agree": 3, "disagree": 0}, "on_each_pair's_order": {"agree": 3, "disagree": 0}, "mean_difference": -0.137, "mean_absolute_difference_as_percent_of_the_mean_size": 14.1, "mean_absolute_difference_in_changes_between_members_as_percent_of_their_mean_size": 16.5}, "ωB97M-V against RPA+rSE": {"on_each_member's_sign": {"agree": 3, "disagree": 0}, "on_each_pair's_order": {"agree": 3, "disagree": 0}, "mean_difference": -0.01, "mean_absolute_difference_as_percent_of_the_mean_size": 14.1, "mean_absolute_difference_in_changes_between_members_as_percent_of_their_mean_size": 24.1}}}]}